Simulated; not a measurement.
{"material": "amorphous Si₈₇Ta₁₃ oxide", "family": "silicate, aluminate and oxynitride glasses", "design": {"Al": 0, "Mg": 0, "Sr": 0, "La": 0, "Y": 0, "Sc": 0, "Ta": 13, "Ti": 0, "nitrogen": 0}, "nominal_atomic_percent": {"Si": 28.39, "Ta": 4.24, "O": 67.37}, "method": "One small cell of this glass, which a learned potential quenched from the melt. r²SCAN in the DFT code relaxed the atoms without spin, in a cell whose volume the potential had set, and HSE06 was run on the result. A gap lies between a cell's highest filled and lowest empty levels at Γ, so tail and defect states count. The formation energy is from the elements' crystals and O₂ and N₂ molecules, with no correction. The quench is many orders of magnitude faster than any real melt's, and the glass has no hydrogen or pores, so a deposited film may be denser or lighter. This composition may crystallise or unmix when it is really melted.", "check_against_measurements": "None of these values has been checked against measurements.", "atoms_in_the_cell": {"O": 54, "Si": 22, "Ta": 4}, "shows_crystalline_order": false, "formation_energy_ev_per_atom": -2.924, "r2scan_gap_ev": 5.031, "hse06_gap_ev": 6.232, "relaxation": {"converged": true, "steps": 8, "energy_change_ev": -0.098, "largest_force_left_ev_per_angstrom": 0.015}, "structure_from_the_learned_potential": {"cubic_cell_side_angstrom": 10.736, "positions_angstrom": {"O": [[0.422, 3.761, 7.103], [10.455, 1.824, 1.935], [1.148, 7.562, 7.389], [5.514, 1.415, 7.275], [5.864, 3.645, 8.649], [0.406, 10.597, 3.663], [3.882, 1.943, 9.194], [0.804, 10.441, 1.105], [8.233, 9.528, 10.014], [10.021, 6.187, 3.765], [5.06, 10.214, 9.436], [2.335, 5.437, 6.392], [6.549, 7.983, 0.875], [7.28, 10.444, 1.563], [3.525, 3.934, 3.733], [9.04, 2.23, 6.659], [7.143, 0.815, 5.466], [10.671, 10.468, 9.052], [4.271, 7.818, 10.305], [9.541, 10.529, 5.697], [9.132, 1.302, 10.251], [2.31, 1.314, 2.731], [3.333, 8.124, 5.868], [4.48, 1.601, 4.89], [10.005, 3.649, 0.182], [5.023, 8.286, 7.807], [6.065, 5.893, 10.085], [2.687, 9.228, 8.814], [5.101, 9.994, 5.744], [0.621, 8.233, 10.487], [7.678, 5.565, 4.979], [8.247, 0.172, 7.927], [5.669, 1.356, 0.219], [9.081, 8.455, 1.393], [1.016, 7.778, 4.826], [1.389, 9.968, 6.098], [4.525, 6.153, 1.524], [9.802, 3.865, 4.834], [10.139, 6.15, 0.712], [9.851, 5.984, 6.415], [5.996, 7.554, 5.542], [3.008, 0.189, 0.082], [0.581, 5.353, 9.259], [1.692, 4.745, 0.826], [3.922, 3.258, 1.447], [5.037, 5.18, 5.633], [3.76, 3.343, 7.014], [5.698, 1.527, 2.711], [6.813, 5.839, 7.483], [0.607, 1.71, 5.493], [7.893, 2.32, 1.447], [0.679, 7.857, 2.281], [1.969, 5.866, 3.248], [4.277, 5.636, 8.111]], "Si": [[5.384, 6.965, 0.371], [0.327, 0.12, 5.246], [9.386, 2.281, 0.786], [7.742, 9.099, 0.773], [9.058, 0.003, 9.302], [4.253, 8.873, 9.08], [4.856, 8.495, 6.215], [0.252, 4.932, 0.069], [10.367, 2.897, 6.02], [6.675, 1.227, 1.473], [3.817, 4.918, 6.695], [5.547, 0.791, 5.791], [8.445, 0.742, 6.428], [0.826, 0.701, 2.36], [10.457, 7.701, 1.011], [4.385, 0.759, 10.175], [6.419, 6.026, 5.898], [4.763, 2.602, 8.032], [9.3, 5.41, 4.984], [1.75, 8.375, 6.11], [5.79, 5.27, 8.626], [0.749, 6.882, 3.544]], "Ta": [[0.711, 5.665, 7.409], [1.402, 9.9, 10.099], [3.942, 2.196, 3.131], [3.164, 4.913, 2.061]]}}, "structure_relaxed_by_dft": {"cubic_cell_side_angstrom": 10.736, "positions_angstrom": {"O": [[0.422, 3.767, 7.09], [10.429, 1.854, 1.973], [1.179, 7.553, 7.359], [5.58, 1.457, 7.27], [5.847, 3.659, 8.668], [0.368, 10.58, 3.651], [3.866, 1.918, 9.153], [0.754, 10.5, 1.075], [8.273, 9.523, 10.044], [10.023, 6.165, 3.744], [5.048, 10.204, 9.428], [2.337, 5.421, 6.368], [6.546, 8.0, 0.865], [7.258, 10.478, 1.546], [3.545, 3.934, 3.727], [9.061, 2.199, 6.66], [7.174, 0.742, 5.474], [10.691, 10.48, 9.021], [4.257, 7.822, 10.344], [9.585, 10.501, 5.765], [9.176, 1.285, 10.283], [2.271, 1.328, 2.758], [3.358, 8.099, 5.853], [4.516, 1.539, 4.86], [10.013, 3.662, 0.189], [5.002, 8.234, 7.841], [6.077, 5.918, 10.072], [2.674, 9.219, 8.854], [5.091, 9.997, 5.846], [0.574, 8.263, 10.513], [7.693, 5.586, 4.991], [8.235, 0.172, 7.958], [5.655, 1.361, 0.178], [9.058, 8.467, 1.453], [1.027, 7.741, 4.816], [1.431, 9.956, 6.049], [4.553, 6.117, 1.51], [9.787, 3.86, 4.846], [10.1, 6.167, 0.714], [9.9, 5.988, 6.389], [6.027, 7.573, 5.569], [2.995, 0.198, 0.079], [0.53, 5.381, 9.252], [1.69, 4.812, 0.779], [3.807, 3.223, 1.43], [5.056, 5.201, 5.646], [3.775, 3.334, 6.986], [5.684, 1.616, 2.662], [6.824, 5.83, 7.487], [0.601, 1.706, 5.451], [7.88, 2.352, 1.413], [0.689, 7.84, 2.281], [1.96, 5.817, 3.237], [4.273, 5.618, 8.105]], "Si": [[5.394, 6.965, 0.371], [0.34, 0.11, 5.242], [9.388, 2.295, 0.795], [7.735, 9.121, 0.792], [9.074, 10.735, 9.318], [4.239, 8.856, 9.103], [4.872, 8.481, 6.252], [0.227, 4.964, 0.066], [10.372, 2.884, 6.013], [6.66, 1.264, 1.436], [3.824, 4.915, 6.684], [5.582, 0.78, 5.812], [8.467, 0.713, 6.452], [0.795, 0.72, 2.369], [10.424, 7.716, 1.042], [4.364, 0.751, 10.153], [6.437, 6.039, 5.91], [4.774, 2.611, 8.028], [9.309, 5.404, 4.977], [1.777, 8.363, 6.084], [5.79, 5.281, 8.624], [0.758, 6.844, 3.538]], "Ta": [[0.729, 5.658, 7.403], [1.387, 9.91, 10.112], [3.918, 2.197, 3.147], [3.156, 4.899, 2.021]]}}, "run_times": ["a learned potential's quench at 7 K/ps in LAMMPS, 4 melts to a run, 4 runs (398 to 402 atoms): 3,020 to 3,561 s each on 4 vCPUs (AMD EPYC, Intel Xeon).", "a learned potential's quench of 6 small cells in LAMMPS (80 atoms): 198 s on 4 vCPUs (AMD EPYC).", "r²SCAN relaxation, 6 runs (79 to 83 atoms): 23 to 68 s each on 16 vCPUs (AMD EPYC, Intel Xeon).", "r²SCAN single point, 6 runs (79 to 83 atoms): 7 to 14 s each on 16 vCPUs (AMD EPYC, Intel Xeon).", "HSE06 single point, 6 runs (79 to 83 atoms): 13 to 46 s each on 16 vCPUs (AMD EPYC, Intel Xeon)."]}